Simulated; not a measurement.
{"series": "Covers on the 1.90 nm (110) film of RuAl (CsCl type)", "what_changes": "the element on its upper face, at 7.9 atoms per nm²", "about": "These values are gathered from the members' own records, and the series may have further members that aren't given here. A pair of members is compared in the methods that have both. The methods disagree on it if two put it in opposite orders, each by more than any stated margin, and it's otherwise too close to tell if one is within that margin. Signs are counted likewise. A percentage is null where the mean size is within the margin. Agreement between methods doesn't show that they're right.", "quantities": [{"quantity": "the change in the ballistic conductance along [001], in % of the bare film's", "methods_and_checks": ["Plane-wave DFT in VASP, for perfect, free-standing cuts through the crystal, relaxed in r²SCAN, and scaled to each other method's lattice. The cover has one atom in each repeat of the bare film, or 7.9 per nm². It's perfectly ordered, so it changes the bands but scatters nothing. Its atoms lie 3.0 Å apart, in rows that are 4.2 Å apart and run at 0° to [001] and 90° to [1-10]. Sizes are nominal. The ballistic conductance counts the open channels at 300 K, and isn't a resistivity. It hasn't been checked against measurements."], "members": [{"member": "F", "note": "It has moments in r²SCAN, unlike the bulk in these runs. r²SCAN tends to overestimate a metal's moments, so they may be too large or spurious. Only r²SCAN's values are of a state with spin, as the other methods' final runs have none, which is part of their spread. In r²SCAN its moments gain under 5 meV, and weren't checked on denser k-points, so the state with no spin may be as low. In r²SCAN two starts ended in different states of the spins. Of the bare film. The methods differ by over half on the largest moment, which is part of their spread.", "r²SCAN": -5.0, "PBEsol": -3.0, "RPBE": -4.0}, {"member": "H", "note": "It has moments in r²SCAN, unlike the bulk in these runs. r²SCAN tends to overestimate a metal's moments, so they may be too large or spurious. Only r²SCAN's values are of a state with spin, as the other methods' final runs have none, which is part of their spread. In r²SCAN its moments gain under 5 meV, and weren't checked on denser k-points, so the state with no spin may be as low. In r²SCAN two starts ended in different states of the spins. Of the bare film. The methods differ by over half on the largest moment, which is part of their spread.", "r²SCAN": -5.0, "PBEsol": -7.0, "RPBE": -6.0}, {"member": "N", "note": "It has moments in r²SCAN, unlike the bulk in these runs. r²SCAN tends to overestimate a metal's moments, so they may be too large or spurious. Only r²SCAN's values are of a state with spin, as the other methods' final runs have none, which is part of their spread. In r²SCAN its moments gain under 5 meV, and weren't checked on denser k-points, so the state with no spin may be as low. In r²SCAN two starts ended in different states of the spins. Of the bare film. The methods differ by over half on the largest moment, which is part of their spread.", "r²SCAN": -13.0, "PBEsol": -14.0, "RPBE": -13.0}, {"member": "O", "note": "It has moments in r²SCAN, unlike the bulk in these runs. r²SCAN tends to overestimate a metal's moments, so they may be too large or spurious. The methods differ by over half on the largest moment, which is part of their spread.", "r²SCAN": -7.0, "PBEsol": -4.0, "RPBE": -4.0}], "agreement": {"margin": 3.0, "all methods": {"on_each_member's_sign": {"agree": 3, "disagree": 0, "too_close_to_tell": 1}, "on_each_pair's_order": {"agree": 3, "disagree": 0, "too_close_to_tell": 3}}, "PBEsol against r²SCAN": {"on_each_member's_sign": {"agree": 3, "disagree": 0, "too_close_to_tell": 1}, "on_each_pair's_order": {"agree": 3, "disagree": 0, "too_close_to_tell": 3}, "mean_difference": 0.5, "mean_absolute_difference_as_percent_of_the_mean_size": 26.7, "mean_absolute_difference_in_changes_between_members_as_percent_of_their_mean_size": 69.2}, "RPBE against r²SCAN": {"on_each_member's_sign": {"agree": 4, "disagree": 0}, "on_each_pair's_order": {"agree": 3, "disagree": 0, "too_close_to_tell": 3}, "mean_difference": 0.75, "mean_absolute_difference_as_percent_of_the_mean_size": 16.7, "mean_absolute_difference_in_changes_between_members_as_percent_of_their_mean_size": 50.0}}}, {"quantity": "the change in the ballistic conductance along [1-10], in % of the bare film's", "methods_and_checks": ["Plane-wave DFT in VASP, for perfect, free-standing cuts through the crystal, relaxed in r²SCAN, and scaled to each other method's lattice. The cover has one atom in each repeat of the bare film, or 7.9 per nm². It's perfectly ordered, so it changes the bands but scatters nothing. Its atoms lie 3.0 Å apart, in rows that are 4.2 Å apart and run at 0° to [001] and 90° to [1-10]. Sizes are nominal. The ballistic conductance counts the open channels at 300 K, and isn't a resistivity. It hasn't been checked against measurements."], "members": [{"member": "F", "note": "It has moments in r²SCAN, unlike the bulk in these runs. r²SCAN tends to overestimate a metal's moments, so they may be too large or spurious. Only r²SCAN's values are of a state with spin, as the other methods' final runs have none, which is part of their spread. In r²SCAN its moments gain under 5 meV, and weren't checked on denser k-points, so the state with no spin may be as low. In r²SCAN two starts ended in different states of the spins. Of the bare film. The methods differ by over half on the largest moment, which is part of their spread.", "r²SCAN": -11.0, "PBEsol": -10.0, "RPBE": -12.0}, {"member": "H", "note": "It has moments in r²SCAN, unlike the bulk in these runs. r²SCAN tends to overestimate a metal's moments, so they may be too large or spurious. Only r²SCAN's values are of a state with spin, as the other methods' final runs have none, which is part of their spread. In r²SCAN its moments gain under 5 meV, and weren't checked on denser k-points, so the state with no spin may be as low. In r²SCAN two starts ended in different states of the spins. Of the bare film. The methods differ by over half on the largest moment, which is part of their spread.", "r²SCAN": -8.0, "PBEsol": -10.0, "RPBE": -10.0}, {"member": "N", "note": "It has moments in r²SCAN, unlike the bulk in these runs. r²SCAN tends to overestimate a metal's moments, so they may be too large or spurious. Only r²SCAN's values are of a state with spin, as the other methods' final runs have none, which is part of their spread. In r²SCAN its moments gain under 5 meV, and weren't checked on denser k-points, so the state with no spin may be as low. In r²SCAN two starts ended in different states of the spins. Of the bare film. The methods differ by over half on the largest moment, which is part of their spread.", "r²SCAN": -22.0, "PBEsol": -23.0, "RPBE": -23.0}, {"member": "O", "note": "It has moments in r²SCAN, unlike the bulk in these runs. r²SCAN tends to overestimate a metal's moments, so they may be too large or spurious. The methods differ by over half on the largest moment, which is part of their spread.", "r²SCAN": -14.0, "PBEsol": -14.0, "RPBE": -15.0}], "agreement": {"margin": 3.0, "all methods": {"on_each_member's_sign": {"agree": 4, "disagree": 0}, "on_each_pair's_order": {"agree": 4, "disagree": 0, "too_close_to_tell": 2}}, "PBEsol against r²SCAN": {"on_each_member's_sign": {"agree": 4, "disagree": 0}, "on_each_pair's_order": {"agree": 4, "disagree": 0, "too_close_to_tell": 2}, "mean_difference": -0.5, "mean_absolute_difference_as_percent_of_the_mean_size": 7.3, "mean_absolute_difference_in_changes_between_members_as_percent_of_their_mean_size": 22.2}, "RPBE against r²SCAN": {"on_each_member's_sign": {"agree": 4, "disagree": 0}, "on_each_pair's_order": {"agree": 4, "disagree": 0, "too_close_to_tell": 2}, "mean_difference": -1.25, "mean_absolute_difference_as_percent_of_the_mean_size": 9.1, "mean_absolute_difference_in_changes_between_members_as_percent_of_their_mean_size": 6.7}}}]}